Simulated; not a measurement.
{"property": "segregation of a dopant, solute or vacancy to a planar fault", "host": "InAs", "host_structure": "zinc-blende", "fault": "coherent twin boundary on (1 1 1)", "guest": "S on a site of As, at a charge of +1", "series": ["Guests on sites of As at the coherent twin boundary on (1 1 1) in zinc-blende InAs"], "definition": "A segregation energy is that of the cell with the guest at a site, less that with it at the reference, 8.4 Å from the fault's middle. A negative one means that the fault binds the guest. The twin is a rotated one, which keeps the crystal's polarity. The cell has a uniform background of opposite charge, and no free carriers. The record is for this charge alone, which needn't be the stable one. The fault is polar: in r²SCAN an electron's potential energy steps by +0.012 eV across it, as the height rises towards the cation face. So a positive guest lies 0.012 eV higher anywhere below the fault, until free carriers screen the step. Its energies are shifted to count from the crystal on the other side, with the repeated cell's own field taken out. Every method takes r²SCAN's step, so they agree more than they otherwise would.", "method": "r²SCAN, with plane waves and PAW, in a fixed periodic cell of 240 sites, in which the faults lie 18 Å apart and the guest 15.0 Å from its images. The learned potential PET-MAD, which knows no charge, relaxed 20 starts, with the guest or its neighbours pushed off each site. r²SCAN relaxed every atom, from each ideal site, shaken and without symmetry. The plane waves faded out smoothly about a cutoff of 390 eV, with Gaussian smearing of 0.01 eV, and energies are taken to zero width. The k-mesh was 2×2×1, shifted off Γ. The DFT code's search for lower electronic states ran on each final structure, and included magnetic ones. HSE06 and PBEsol repeated the main sites as single points on r²SCAN's structures, at 300 and 300 eV. The structures were scaled by 0.996 for PBEsol, which brings the pure host to that functional's own volume. There is no spin–orbit coupling, and no vibration or temperature. Neighbours are listed out to 3.23 Å, or to 1.22 times the nearest one's distance if that is more.", "known_errors": "No segregation energy has been checked against a measurement. Wider or longer cells moved ten guests' energies by 0.003 eV (3%) on average, and at most by 0.019. A search with about three times the starts, and harder shakes, changed one of 32 cases drawn at random by over 0.01 eV: an interstitial H, by 0.08. None of those guests had a lone pair.", "segregation_energy_on_the_site_nearest_the_fault's_middle_eV": {"r2SCAN": -0.016, "HSE06": -0.015, "PBEsol": -0.018}, "agreement": "The methods agree on the sign. They span 0.003, or 18% of their mean size.", "sites": [{"height_ang": 1.33, "segregation_energy_eV": {"r2SCAN": -0.016, "HSE06": -0.015, "PBEsol": -0.018}, "r2SCAN": {"without_the_guest": {"stacking": "hexagonal", "neighbours_ang": "3 In at 2.645, 1 In at 2.654", "bader_charge_e": -0.85}, "neighbours_ang": "3 In at 2.680, 1 In at 2.690", "move_off_the_site_ang": 0.0, "bader_charge_e": -1.0, "gap_on_a_mesh_that_misses_the_band_edges_eV": 1.08}}, {"height_ang": -2.21, "segregation_energy_eV": {"r2SCAN": 0.007, "HSE06": 0.009, "PBEsol": 0.007}, "r2SCAN": {"without_the_guest": {"stacking": "cubic", "neighbours_ang": "4 In at 2.647", "bader_charge_e": -0.85}, "neighbours_ang": "4 In at 2.683", "move_off_the_site_ang": 0.01, "bader_charge_e": -1.0, "gap_on_a_mesh_that_misses_the_band_edges_eV": 1.08}}, {"height_ang": 4.85, "segregation_energy_eV": {"r2SCAN": 0.002}, "r2SCAN": {"without_the_guest": {"stacking": "cubic", "neighbours_ang": "4 In at 2.645", "bader_charge_e": -0.84}, "neighbours_ang": "4 In at 2.682", "move_off_the_site_ang": 0.0, "bader_charge_e": -1.0, "gap_on_a_mesh_that_misses_the_band_edges_eV": 1.07}}, {"height_ang": -5.74, "segregation_energy_eV": {"r2SCAN": 0.013}, "r2SCAN": {"without_the_guest": {"stacking": "cubic", "neighbours_ang": "4 In at 2.645", "bader_charge_e": -0.84}, "neighbours_ang": "4 In at 2.682", "move_off_the_site_ang": 0.0, "bader_charge_e": -1.0, "gap_on_a_mesh_that_misses_the_band_edges_eV": 1.07}}, {"height_ang": 8.38, "role": "the reference", "stands_at_eV": 0.0, "r2SCAN": {"without_the_guest": {"stacking": "cubic", "neighbours_ang": "4 In at 2.645", "bader_charge_e": -0.84}, "neighbours_ang": "4 In at 2.681", "move_off_the_site_ang": 0.0, "bader_charge_e": -1.0, "gap_on_a_mesh_that_misses_the_band_edges_eV": 1.08}}], "clean_fault_r2SCAN": {"energy_mJ_per_m2": 13.7, "expansion_along_the_normal_ang": 0.008, "volume_for_each_site_ang3": 28.51}, "perfect_crystal_r2SCAN": {"space_group": "F-43m (216)", "unstrained_cell_to_which_the_indices_refer": {"a_ang": 6.109, "b_ang": 6.109, "c_ang": 6.109, "alpha": 90.0, "beta": 90.0, "gamma": 90.0}, "bulk_modulus_at_fixed_shape_and_sites_GPa": 57, "unstrained_gap_eV": 0.09}, "structures_r2SCAN": {"about": "The atoms are those nearest the guest, in Å from it, with z along the fault's normal.", "cell_ang": [[12.959, -7.482, 0.0], [0.0, 14.964, 0.0], [0.0, 0.0, 35.287]], "at_a_height_of_1.33_ang": ["S 0.000 0.000 0.000", "In -2.189 1.264 0.888", "In 2.189 1.265 0.888", "In 0.000 -2.530 0.889", "In 0.000 0.001 -2.690", "As 2.138 1.234 3.517", "As 0.000 -2.468 3.517", "As -2.138 1.234 3.517", "As 4.304 -0.020 -0.013", "As 2.135 3.738 -0.013", "As -2.170 -3.717 -0.013", "As 2.170 -3.718 -0.013", "As -4.304 -0.020 -0.013", "As -2.135 3.738 -0.013", "As 0.000 -2.500 -3.514", "As 2.166 1.251 -3.514", "As -2.166 1.251 -3.514"], "at_the_reference": ["S 0.000 0.000 0.000", "In -2.188 1.264 0.893", "In 2.189 1.264 0.894", "In 0.000 0.000 -2.682", "In 0.000 -2.529 0.894", "As 2.136 1.234 3.523", "As 0.000 -2.468 3.522", "As -2.138 1.234 3.522", "As -2.164 -1.249 -3.505", "As 2.165 -1.248 -3.504", "As -4.304 -0.016 -0.013", "As 2.138 3.736 -0.013", "As 4.305 -0.016 -0.013", "As -2.167 -3.720 -0.013", "As 2.167 -3.720 -0.014", "As 0.001 2.499 -3.504", "As -2.139 3.737 -0.014"]}, "run_times": ["r²SCAN relaxation of the perfect crystal, in the DFT code (2 atoms): 10 s on 8 vCPUs (AMD EPYC).", "r²SCAN relaxation of a fault, with single points of it and of the perfect crystal, in the DFT code, 2 runs (20 to 40 atoms): 141 to 866 s each on 16 vCPUs (AMD EPYC, Intel Xeon).", "a search of a guest's sites and forms on the learned potential PET-MAD (240 atoms): 119 s on 16 vCPUs (AMD EPYC).", "r²SCAN runs of the wide cell without a guest, in the DFT code, 2 runs (240 atoms): 141 to 528 s each on 16 vCPUs (AMD EPYC, Intel Xeon).", "r²SCAN relaxation and single point of a guest at one site, in the DFT code, 5 runs (240 atoms): 1,278 to 2,344 s each on 16 vCPUs (AMD EPYC, Intel Xeon).", "HSE06 single points on r²SCAN's structures, in the DFT code (240 atoms): 122 s on one H100.", "PBEsol search for the perfect crystal's volume, in the DFT code (2 atoms): 4 s on 8 vCPUs (AMD EPYC).", "PBEsol single points on r²SCAN's structures, in the DFT code, 3 runs (240 atoms): 422 to 768 s each on 16 vCPUs (AMD EPYC, Intel Xeon, Intel Xeon 6975P-C)."]}